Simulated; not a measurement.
{"series": "Ordered monolayers: R = dodecyl; R–PO(OH)₂ → RPO₃H* + H*", "what_changes": "the face", "about": "These values are gathered from the members' own records, and the series may have further members that aren't given here. A pair of members is compared in the methods that have both. The methods disagree on it if two put it in opposite orders, each by more than any stated margin, and it's otherwise too close to tell if one is within that margin. Signs are counted likewise. A percentage is null where the mean size is within the margin. Agreement between methods doesn't show that they're right.", "quantities": [{"quantity": "the energy of the equation, per molecule, in eV", "members": [{"member": "bare AlN(10-10)", "note": "At 4.32 molecules per nm². Protons moved as it relaxed. In each cell the molecules have given 4 to the face, where by the equation they give 2. The values are of the relaxed structure. The molecules have pulled 1 Al a cell out of the face, so they may go on to etch it.", "rev-vdW-DF2": -6.54, "r²SCAN+rVV10": -6.97, "optB88-vdW": -7.18, "BEEF-vdW": -6.0}, {"member": "bare GaN(10-10)", "note": "At 4.06 molecules per nm². Protons moved as it relaxed. In each cell the molecules have given 3 to the face, where by the equation they give 2. The values are of the relaxed structure.", "rev-vdW-DF2": -5.18, "r²SCAN+rVV10": -5.53, "optB88-vdW": -5.76, "BEEF-vdW": -4.7}, {"member": "bare MgO(100)", "note": "At 4.55 molecules per nm². Protons moved as it relaxed. In each cell the molecules have given 3 to the face, where by the equation they give 2. The values are of the relaxed structure. The molecules have pulled 1 Mg a cell out of the face, so they may go on to etch it.", "rev-vdW-DF2": -3.51, "r²SCAN+rVV10": -3.82, "optB88-vdW": -4.12, "BEEF-vdW": -2.89}, {"member": "bare RuO₂(110)", "note": "At 3.40 molecules per nm². A proton has passed between the cell's heads, which hold 0 and 2 acidic H, so the equation gives only their average form. A run with spin in rev-vdW-DF2, on the relaxations' k-points, kept 1.3 μB a cell, which the values leave out.", "rev-vdW-DF2": -3.92, "r²SCAN+rVV10": -4.19, "optB88-vdW": -4.45, "BEEF-vdW": -3.1}, {"member": "bare anatase TiO₂(101)", "note": "At 5.17 molecules per nm². Protons moved as it relaxed. In each cell the molecules have given 1 to the face, where by the equation they give 2. The values are of the relaxed structure.", "rev-vdW-DF2": -2.81, "r²SCAN+rVV10": -3.03, "optB88-vdW": -3.38, "BEEF-vdW": -1.99}, {"member": "bare hexagonal La₂O₃(0001)", "note": "At 3.74 molecules per nm². Protons moved as it relaxed. In each cell the molecules have given 4 to the face, where by the equation they give 2. The values are of the relaxed structure. One of the face's La has moved by 1.4 Å under the layer, and the values include that change of the face.", "rev-vdW-DF2": -4.39, "r²SCAN+rVV10": -4.79, "optB88-vdW": -4.94, "BEEF-vdW": -3.67}, {"member": "bare monoclinic HfO₂(-111)", "note": "At 4.58 molecules per nm². A proton has passed between the cell's heads, which hold 0 and 2 acidic H, so the equation gives only their average form.", "rev-vdW-DF2": -3.51, "r²SCAN+rVV10": -3.83, "optB88-vdW": -4.05, "BEEF-vdW": -2.58}, {"member": "bare monoclinic HfO₂(001)", "note": "At 3.79 molecules per nm². One of the face's O has moved by 0.8 Å under the layer, and the values include that change of the face.", "rev-vdW-DF2": -4.27, "r²SCAN+rVV10": -4.65, "optB88-vdW": -4.84, "BEEF-vdW": -3.29}, {"member": "bare monoclinic WO₃(001)", "note": "At 3.69 molecules per nm². Protons moved as it relaxed. In each cell the molecules have given none to the face, where by the equation they give 2. The values are of the relaxed structure.", "rev-vdW-DF2": -2.8, "r²SCAN+rVV10": -2.93, "optB88-vdW": -3.34, "BEEF-vdW": -2.08}, {"member": "bare monoclinic ZrO₂(-111)", "note": "At 4.51 molecules per nm². A proton has passed between the cell's heads, which hold 0 and 2 acidic H, so the equation gives only their average form.", "rev-vdW-DF2": -3.39, "r²SCAN+rVV10": -3.68, "optB88-vdW": -3.93, "BEEF-vdW": -2.51}, {"member": "bare monoclinic ZrO₂(001)", "note": "At 3.73 molecules per nm². One of the face's O has moved by 0.8 Å under the layer, and the values include that change of the face.", "rev-vdW-DF2": -4.1, "r²SCAN+rVV10": -4.44, "optB88-vdW": -4.68, "BEEF-vdW": -3.19}, {"member": "bare rutile GeO₂(110)", "note": "At 3.74 molecules per nm².", "rev-vdW-DF2": -3.48, "r²SCAN+rVV10": -3.88, "optB88-vdW": -4.02, "BEEF-vdW": -2.53}, {"member": "bare rutile SnO₂(110)", "note": "At 3.11 molecules per nm². A proton has passed between the cell's heads, which hold 0 and 2 acidic H, so the equation gives only their average form.", "rev-vdW-DF2": -4.17, "r²SCAN+rVV10": -4.62, "optB88-vdW": -4.7, "BEEF-vdW": -3.48}, {"member": "bare rutile TiO₂(110)", "note": "At 3.49 molecules per nm². Protons moved as it relaxed. In each cell the molecules have given 1 to the face, where by the equation they give 2. The values are of the relaxed structure.", "rev-vdW-DF2": -3.28, "r²SCAN+rVV10": -3.55, "optB88-vdW": -3.85, "BEEF-vdW": -2.5}, {"member": "bare tetragonal SrTiO₃(001), SrO-ended", "note": "At 4.95 molecules per nm². This slab is thin: with four more planes, one layer's change of work function grew by 0.29 eV (12%), and the energy moved by at most 0.05 eV (4%). ", "rev-vdW-DF2": -3.65, "r²SCAN+rVV10": -3.92, "optB88-vdW": -4.25, "BEEF-vdW": -3.05}, {"member": "bare tetragonal SrTiO₃(001), TiO₂-ended", "note": "At 4.95 molecules per nm². A proton has passed between the cell's heads, which hold 0 and 1 and 2 acidic H, so the equation gives only their average form.", "rev-vdW-DF2": -3.39, "r²SCAN+rVV10": -3.68, "optB88-vdW": -3.96, "BEEF-vdW": -2.63}, {"member": "bare wurtzite ZnO(10-10)", "note": "At 3.98 molecules per nm². A proton has passed between the cell's heads, which hold 0 and 2 acidic H, so the equation gives only their average form.", "rev-vdW-DF2": -3.79, "r²SCAN+rVV10": -4.03, "optB88-vdW": -4.34, "BEEF-vdW": -3.27}, {"member": "bare α-Al₂O₃(0001)", "note": "At 5.11 molecules per nm². Protons moved as it relaxed. In each cell the molecules have given 2 to the face, where by the equation they give 1. The values are of the relaxed structure. One of the face's Al has moved by 1.9 Å under the layer, and the values include that change of the face.", "rev-vdW-DF2": -4.26, "r²SCAN+rVV10": -4.62, "optB88-vdW": -4.87, "BEEF-vdW": -3.35}, {"member": "bare α-Al₂O₃(1-102)", "note": "At 4.11 molecules per nm².", "rev-vdW-DF2": -4.91, "r²SCAN+rVV10": -5.31, "optB88-vdW": -5.49, "BEEF-vdW": -4.14}, {"member": "bare β-Ga₂O₃(010)", "note": "At 4.37 molecules per nm². The values are for the face as it was prepared, unless a doubt says otherwise. Protons moved as it relaxed. In each cell the molecules have given 4 to the face, where by the equation they give 3. The values are of the relaxed structure.", "rev-vdW-DF2": -4.11, "r²SCAN+rVV10": -4.49, "optB88-vdW": -4.67, "BEEF-vdW": -3.42}, {"member": "bare β-Ga₂O₃(010), rebuilt into ridges", "note": "At 4.37 molecules per nm². Protons moved as it relaxed. In each cell the molecules have given 6 to the face, where by the equation they give 3. The values are of the relaxed structure. Protons have made water of 1 of the face's own O in each cell, which stays in the layer. One of the face's O has moved by 3.1 Å under the layer, and the values include that change of the face.", "rev-vdW-DF2": -3.76, "r²SCAN+rVV10": -4.17, "optB88-vdW": -4.33, "BEEF-vdW": -3.04}], "agreement": {"margin": 0.1, "r²SCAN+rVV10 against rev-vdW-DF2": {"on_each_member's_sign": {"agree": 21, "disagree": 0}, "on_each_pair's_order": {"agree": 192, "disagree": 0, "too_close_to_tell": 18}, "mean_difference": -0.329, "mean_absolute_difference_as_percent_of_the_mean_size": 8.3, "mean_absolute_difference_in_changes_between_members_as_percent_of_their_mean_size": 10.2}, "optB88-vdW against rev-vdW-DF2": {"on_each_member's_sign": {"agree": 21, "disagree": 0}, "on_each_pair's_order": {"agree": 190, "disagree": 0, "too_close_to_tell": 20}, "mean_difference": -0.568, "mean_absolute_difference_as_percent_of_the_mean_size": 14.3, "mean_absolute_difference_in_changes_between_members_as_percent_of_their_mean_size": 3.7}, "BEEF-vdW against rev-vdW-DF2": {"on_each_member's_sign": {"agree": 21, "disagree": 0}, "on_each_pair's_order": {"agree": 180, "disagree": 2, "too_close_to_tell": 28}, "mean_difference": 0.753, "mean_absolute_difference_as_percent_of_the_mean_size": 19.0, "mean_absolute_difference_in_changes_between_members_as_percent_of_their_mean_size": 19.1}}}, {"quantity": "the change of work function, in eV"}]}